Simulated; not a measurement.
{"material": "P-62m Pd₂Si(0001) on Fm-3m Cs₂TeBr₆(111)", "family": "metals on semiconductors and insulators", "design": {"substrate": "Cs2TeBr6", "film": "Pd2Si", "fit": 1}, "method": "One abrupt interface between two stoichiometric slabs in vacuum, at 0 K, with the film strained to the substrate. Indices are on the axes of each space group's standard setting. Each crystal was relaxed beforehand in r²SCAN+rVV10 in VASP. The learned potential PET-MAD ranked its faces and endings, and with D3 chose the arrangement, and but for magnetic metals and some other magnets set the film's thinning and inner displacements and each slab's far face, which DFT holds as they are. r²SCAN+rVV10 in our DFT code (PAW, 480 eV, dipole correction) relaxed up to 6 Å on each side of the interface, and the same atoms of each slab alone, for up to three pairs of endings. The values are those of the pair with the highest work of separation less the cost of its two cuts, which is the potential's less what the bare slabs gain in DFT. Band edges are those of the unstrained bulk crystals in HSE06, plus any spin–orbit shift from r²SCAN in VASP, lined up by the atoms' potentials in each slab's middle, and followed to the interface along any field there.", "check_against_measurements": {"summary": "The barriers were compared with published measurements on 249 pairs, whatever face was measured and with a pair's two barriers related by its measured gap, and were 0.45 eV off for electrons and 0.53 for holes (root mean square), with the largest misses on wide gaps. Their differences between two substrates under one metal beat predicting none, though for electrons only narrowly without the gaps of over 5 eV, but those between two metals on one substrate didn't: they were 0.44 eV off against 0.38, though 70% of those measured at 0.2 eV or more had the right sign. The works were compared with those of 62 pairs, mostly from liquid drops on ceramics or glass and then raised by 28% (the median by which the solid metals' calculated surface energies exceed their liquids' measured surface tensions), and were 0.76 J/m² too high on average, most of all on nitrides, SiC and diamond, and their differences were worse than predicting none (1.04 against 0.54 J/m²). The dipole is unchecked. Where two metals' barriers were calculated to differ by 0.65 eV or more, the measured difference was typically a third of that, so a ranking of metals is the calculation's, and may not hold in real contacts. The 25 electron barriers that were calculated at 0.6 eV or less, with 1.5 eV or more for holes, were 0.5 eV too low on average. About a fifth of the library was added after this comparison: most of its magnets, ordered alloys and semimetals, every crystal of over 24 atoms, and those with Pr, Nd or a noble gas. Eleven electron barriers with those metals, seven of them Cr's, were then 0.77 eV off, or 0.43 without Cr on BN, which was 2.2 eV too low. Three more were stopped unfinished.", "properties": {"electron barrier": {"bar": "missed, with an error in a change of substrate of 0.63 eV, against a bar of 0.40 and 1.31 for predicting no change", "least_change_taken_as_resolved": "0.65 eV"}, "hole barrier": {"bar": "missed, with an error in a change of substrate of 0.80 eV, against a bar of 0.40 and 1.71 for predicting no change", "least_change_taken_as_resolved": "0.8 eV"}}, "failed": {"a barrier's change between two metals on one substrate": "an error of 0.44 eV, against a bar of 0.40 and 0.38 for predicting no change", "work of separation": "an error in a change of 1.04 J/m², against a bar of 0.45 and 0.54 for predicting no change"}}, "known_limit": "Against measurements of liquid metals on crystals with a gap, this method's works of separation did worse than predicting no change. They are those of ideal, clean faces, and can be many times the measured ones, above all on diamond, SiC and nitrides. Our DFT code often warns that a k-mesh, which is shifted off Γ, lacks the crystal's symmetry. For 107 bulk crystals with that warning, the HSE06 gaps were within 0.1 eV of VASP's. Its effect on the slabs is untested.", "warnings": ["Nothing tests how far the two crystals would react in time, or whether this interface could be grown. Other faces, endings or oxygen contents can give very different values."], "caution": "Some of these results are doubtful; see the notes after them.", "substrate": {"formula": "Cs2TeBr6", "space_group": "Fm-3m", "lattice_lengths_A": [10.878, 10.878, 10.878], "face": "(111)", "cells_in_the_ending": 1, "outer_planes_before_relaxing": "CsBr₃, Te at 1.6 Å", "on_the_relaxed_bare_face": "each element's outermost atom lies at a depth of 0.0 Å for Br, 0.2 Å for Cs and 1.5 Å for Te", "hse06_gap_eV": 2.44, "r2scan_rvv10_gap_without_spin_orbit_coupling_eV": 2.11, "spin_orbit_coupling_included": true, "bare_ionisation_energy_eV": 6.23, "bare_electron_affinity_eV": 3.79}, "film": {"formula": "Pd2Si", "space_group": "P-62m", "lattice_lengths_A": [6.466, 6.466, 3.492], "face": "(0001)", "cells_in_the_ending": 1, "outer_planes_before_relaxing": "Pd₃Si₂, Pd₃Si at 1.7 Å", "on_the_relaxed_bare_face": "each element's outermost atom lies at a depth of 0.0 Å for Pd and 0.3 Å for Si", "note": "The lattice lengths are the unstrained crystal's, and the bare levels the strained film's.", "bare_work_function_eV": 4.52}, "fit": "4 cells of Pd₂Si(0001) on 3 of Cs₂TeBr₆(111), with [11-20] along [1-21], in 153.7 Å² and 225 atoms; the film is strained by +3.0% and +3.0% in the plane and −5.8% along its normal", "values": {"electron_barrier_eV": 0.2, "hole_barrier_eV": 2.24, "work_of_separation_J_per_m2": 0.58, "shortest_distance_across_A": 2.68, "interface_dipole_eV": 0.53}, "standard_errors": {"electron_barrier_eV": 0.2, "hole_barrier_eV": 0.2, "interface_dipole_eV": 0.2}, "definitions": {"electron_barrier_eV": "The substrate's conduction edge less the Fermi level.", "hole_barrier_eV": "The Fermi level less the substrate's valence edge.", "work_of_separation_J_per_m2": "The energy to part the interface into two relaxed slabs, with the film still strained.", "shortest_distance_across_A": "The shortest distance between an atom of the substrate and one of the film.", "interface_dipole_eV": "How far joining raises the film's levels against the substrate's, from where a common vacuum level puts them.", "standard_errors": "Rough allowances for tied endings, a field in a slab, charge in r²SCAN's bands or a semimetal's gap on the k-mesh. They aren't statistical, and leave out the method's own error."}, "search": ["the learned potential PET-MAD, with D3's dispersion, relaxed 32 placings of 2 pairs of endings, and has a work of separation of 0.63 J/m² for this one", "Cs₂TeBr₆ ends, before relaxing and in one cell of its face, in CsBr₃, Te at 1.6 Å", "Pd₂Si ends, before relaxing and in one cell of its face, in Pd₃Si₂, Pd₃Si at 1.7 Å"], "other_endings": ["in the same DFT with Pd₂Si ending in Pd₃Si, Pd₃Si₂ at 1.7 Å, which ranks 0.05 J/m² behind: electron barrier 0.28 eV, hole barrier 2.16 eV, dipole +0.63 eV and work of separation 0.54 J/m², with a bare work function of 4.70 eV for Pd₂Si and Pd–Br nearest across (its joined cell's furthest atom, of Si, moved 0.32 Å)"], "bonding": "shortest distance across 2.68 Å (Pd–Br, the film's atom first); contacts within 1.17 times their covalent radii and 0.7 Å of both atoms' shortest: Pd–Br 5.9 per nm² at 2.68–2.72 Å, Pd–Cs 2.0 per nm² at 3.27 Å", "structure": {"cell_A": [[0.0, 13.323, 0.0], [-11.538, -6.661, 0.0], [0.0, 0.0, 43.2]], "symbols": "Cs Br Br Br Te Br Br Br Cs Cs Br Br Br Te Br Br Br Cs Cs Br Br Br Te Br Br Br Cs Cs Br Br Br Te Br Br Br Cs Cs Br Br Br Te Br Br Br Cs Cs Br Br Br Te Br Br Br Cs Cs Br Br Br Te Br Br Br Cs Cs Br Br Br Te Br Br Br Cs Cs Br Br Br Te Br Br Br Cs Pd Pd Pd Si Pd Pd Pd Si Si Pd Pd Pd Si Pd Pd Pd Si Si Pd Pd Pd Si Pd Pd Pd Si Si Pd Pd Pd Si Pd Pd Pd Si Si Pd Pd Pd Si Pd Pd Pd Si Si Pd Pd Pd Si Pd Pd Pd Si Si Pd Pd Pd Si Pd Pd Pd Si Si Pd Pd Pd Si Pd Pd Pd Si Si Pd Pd Pd Si Pd Pd Pd Si Si Pd Pd Pd Si Pd Pd Pd Si Si Pd Pd Pd Si Pd Pd Pd Si Si Pd Pd Pd Si Pd Pd Pd Si Si Pd Pd Pd Si Pd Pd Pd Si Si Pd Pd Pd Si Pd Pd Pd Si Si Pd Pd Pd Si Pd Pd Pd Si Si Pd Pd Pd Si Pd Pd Pd Si Si", "substrate_atoms": 81, "positions_from_the_learned_potential_A": [[-7.69, 0.0, 6.75], [-5.78, 3.34, 6.6], [-3.85, -0.01, 6.59], [-1.91, 3.34, 6.6], [-3.84, 2.22, 8.13], [-1.94, 1.12, 9.74], [-3.85, 4.42, 9.74], [-5.75, 1.12, 9.74], [-7.69, 4.44, 9.78], [-3.85, 2.22, 12.91], [-9.61, 5.55, 12.92], [-7.69, 2.22, 12.92], [-5.77, 5.55, 12.92], [-7.69, 4.44, 14.48], [-5.77, 3.33, 16.05], [-7.69, 6.66, 16.05], [-9.61, 3.33, 16.05], [-7.69, 0.0, 16.06], [-7.7, 4.42, 19.08], [-1.91, 1.08, 19.24], [-3.84, 4.45, 19.24], [-5.81, 1.06, 19.24], [-7.71, -0.03, 20.84], [-9.57, 5.49, 22.43], [-7.71, 2.27, 22.43], [-5.85, 5.49, 22.43], [-3.89, 2.21, 22.08], [-11.53, 6.66, 6.75], [-9.63, -3.32, 6.6], [-7.69, 6.65, 6.59], [-5.76, -3.32, 6.6], [-7.69, 8.88, 8.13], [-5.79, 7.79, 9.74], [-7.69, -2.24, 9.74], [-9.6, 7.78, 9.74], [-11.53, -2.22, 9.78], [-7.69, -4.44, 12.91], [-1.92, 5.55, 12.92], [-11.54, -4.44, 12.92], [-9.62, -1.11, 12.92], [-0.0, 4.44, 14.48], [-9.62, -3.33, 16.05], [-11.54, -0.0, 16.05], [-1.92, 3.33, 16.05], [-11.54, 6.66, 16.06], [-0.0, 4.43, 19.08], [-5.74, 7.74, 19.24], [-7.7, -2.21, 19.24], [-9.67, -5.58, 19.24], [-0.02, 13.3, 20.84], [-1.88, 5.56, 22.47], [-0.08, 2.23, 22.47], [-9.63, -1.2, 22.47], [-7.7, 8.82, 22.08], [-3.84, 6.66, 6.75], [-1.94, 10.0, 6.6], [-0.0, 6.65, 6.59], [-9.6, 3.34, 6.6], [-11.54, 2.22, 8.13], [-9.63, 1.12, 9.74], [-11.54, 4.42, 9.74], [-1.91, 7.78, 9.74], [-3.84, -2.22, 9.78], [0.0, 8.88, 12.91], [-5.77, -1.11, 12.92], [-3.85, 8.89, 12.92], [-1.93, 12.21, 12.92], [-3.85, -2.22, 14.48], [-1.93, 9.99, 16.05], [-3.85, -0.0, 16.05], [-5.77, -3.33, 16.05], [-3.85, 6.66, 16.06], [-3.85, 11.08, 19.08], [-9.61, 1.06, 19.23], [-0.03, 11.12, 19.24], [-1.96, 7.74, 19.25], [-3.85, 6.64, 20.85], [-5.79, -1.2, 22.47], [-3.8, 8.89, 22.47], [-2.0, -1.1, 22.47], [-11.51, 2.22, 22.08], [-1.95, 10.23, 36.53], [-11.33, -0.16, 36.53], [-9.87, 3.17, 36.53], [-1.95, 7.74, 36.61], [-7.71, 2.57, 34.98], [-9.31, -1.33, 34.98], [-0.35, 8.67, 34.98], [-0.02, 11.07, 35.18], [-9.64, 1.09, 35.18], [-1.95, 10.34, 33.35], [-11.24, -0.22, 33.35], [-9.96, 3.11, 33.35], [-1.95, 7.74, 33.38], [-7.71, 2.62, 31.74], [-9.27, -1.35, 31.74], [-0.4, 8.64, 31.74], [-0.02, 11.07, 31.74], [-9.64, 1.08, 31.74], [-1.94, 10.35, 30.1], [-11.24, -0.22, 30.1], [-9.97, 3.11, 30.1], [-1.95, 7.74, 30.1], [-7.72, 2.64, 28.46], [-9.26, -1.34, 28.46], [-0.4, 8.64, 28.43], [-0.02, 11.07, 28.55], [-9.64, 1.09, 28.56], [-2.01, 10.32, 26.84], [-11.28, -0.26, 26.84], [-9.88, 3.16, 26.83], [-2.0, 7.71, 26.69], [-7.72, 2.48, 25.09], [-9.35, -1.31, 25.12], [-0.3, 8.69, 25.34], [-0.04, 11.07, 25.59], [-9.65, 1.07, 25.59], [-1.95, 3.57, 36.53], [-11.33, 6.5, 36.53], [-9.87, -3.49, 36.53], [-1.95, 1.08, 36.61], [-7.71, -4.09, 34.98], [-9.31, 5.34, 34.98], [-0.35, 2.0, 34.98], [-0.02, 4.41, 35.18], [-9.64, 7.75, 35.18], [-1.95, 3.68, 33.35], [-11.24, 6.44, 33.35], [-9.96, -3.55, 33.35], [-1.95, 1.08, 33.38], [-7.71, -4.04, 31.74], [-9.27, 5.31, 31.74], [-0.4, 1.98, 31.74], [-0.02, 4.41, 31.74], [-9.64, 7.74, 31.74], [-1.94, 3.68, 30.1], [-11.24, 6.44, 30.1], [-9.97, -3.55, 30.1], [-1.95, 1.08, 30.1], [-7.72, -4.04, 28.43], [-9.25, 5.3, 28.46], [-0.4, 1.96, 28.46], [-0.02, 4.41, 28.58], [-9.63, 7.74, 28.55], [-1.89, 3.66, 26.84], [-11.26, 6.46, 26.84], [-9.97, -3.49, 26.84], [-1.9, 1.05, 26.69], [-7.72, -4.15, 25.34], [-9.39, 5.38, 25.09], [-0.31, 2.02, 25.12], [-0.02, 4.41, 25.48], [-9.64, -5.56, 25.58], [-7.72, 6.9, 36.53], [-5.56, 3.17, 36.53], [-4.1, 6.5, 36.53], [-7.72, 4.41, 36.61], [-1.95, 5.9, 34.98], [-3.54, 2.01, 34.98], [-6.12, 5.34, 34.98], [-5.79, 7.74, 35.18], [-3.87, 4.42, 35.18], [-7.72, 7.01, 33.35], [-5.47, 3.11, 33.35], [-4.19, 6.44, 33.35], [-7.72, 4.41, 33.38], [-1.95, 5.95, 31.74], [-3.5, 1.98, 31.74], [-6.16, 5.31, 31.74], [-5.79, 7.74, 31.74], [-3.87, 4.41, 31.74], [-7.71, 7.02, 30.1], [-5.47, 3.11, 30.1], [-4.2, 6.44, 30.1], [-7.72, 4.41, 30.1], [-1.96, 5.96, 28.46], [-3.5, 1.98, 28.43], [-6.18, 5.3, 28.46], [-5.8, 7.74, 28.55], [-3.88, 4.41, 28.55], [-7.72, 6.91, 26.82], [-5.55, 3.16, 26.83], [-4.17, 6.46, 26.84], [-7.71, 4.41, 26.6], [-1.95, 5.86, 25.12], [-3.59, 2.03, 25.34], [-6.04, 5.38, 25.09], [-5.79, 7.76, 25.58], [-3.85, 4.41, 25.58], [-7.72, 0.24, 36.53], [-5.56, 9.83, 36.53], [-4.1, -0.16, 36.53], [-7.72, -2.25, 36.61], [-1.95, -0.76, 34.98], [-3.54, 8.67, 34.98], [-6.12, -1.33, 34.98], [-5.79, 1.08, 35.18], [-3.87, 11.08, 35.18], [-7.72, 0.35, 33.35], [-5.47, 9.77, 33.35], [-4.19, -0.22, 33.35], [-7.72, -2.25, 33.38], [-1.95, -0.71, 31.74], [-3.5, 8.64, 31.74], [-6.16, -1.35, 31.74], [-5.79, 1.08, 31.74], [-3.87, 11.08, 31.74], [-7.71, 0.35, 30.1], [-5.47, 9.77, 30.1], [-4.2, -0.22, 30.1], [-7.72, -2.25, 30.1], [-1.94, -0.7, 28.46], [-3.5, 8.63, 28.46], [-6.18, -1.35, 28.46], [-5.79, 1.09, 28.55], [-3.87, 11.08, 28.58], [-7.72, 0.32, 26.84], [-5.46, 9.84, 26.84], [-4.15, -0.26, 26.84], [-7.72, -2.19, 26.69], [-1.94, -0.8, 25.12], [-3.58, 8.69, 25.12], [-6.08, -1.31, 25.12], [-5.78, 1.07, 25.59], [-3.87, 11.08, 25.48]], "relaxed_positions_A": [[-7.69, 0.0, 6.75], [-5.78, 3.34, 6.6], [-3.85, -0.01, 6.59], [-1.91, 3.34, 6.6], [-3.84, 2.22, 8.13], [-1.94, 1.12, 9.74], [-3.85, 4.42, 9.74], [-5.75, 1.12, 9.74], [-7.69, 4.44, 9.78], [-3.85, 2.22, 12.91], [-9.61, 5.55, 12.92], [-7.69, 2.22, 12.92], [-5.77, 5.55, 12.92], [-7.69, 4.44, 14.48], [-5.77, 3.33, 16.05], [-7.69, 6.66, 16.05], [-9.61, 3.33, 16.05], [-7.69, 0.0, 16.06], [-7.7, 4.43, 19.17], [-1.91, 1.08, 19.19], [-3.84, 4.43, 19.17], [-5.77, 1.08, 19.18], [-7.7, -0.02, 20.8], [-9.57, 5.5, 22.41], [-7.7, 2.26, 22.41], [-5.83, 5.5, 22.41], [-3.87, 2.21, 22.09], [-11.53, 6.66, 6.75], [-9.63, -3.32, 6.6], [-7.69, 6.65, 6.59], [-5.76, -3.32, 6.6], [-7.69, 8.88, 8.13], [-5.79, 7.79, 9.74], [-7.69, -2.24, 9.74], [-9.6, 7.78, 9.74], [-11.53, -2.22, 9.78], [-7.69, -4.44, 12.91], [-1.92, 5.55, 12.92], [-11.54, -4.44, 12.92], [-9.62, -1.11, 12.92], [0.0, 4.44, 14.48], [-9.62, -3.33, 16.05], [-11.54, -0.0, 16.05], [-1.92, 3.33, 16.05], [-11.54, 6.66, 16.06], [-0.01, 4.43, 19.16], [-5.77, 7.77, 19.17], [-7.7, -2.22, 19.18], [-9.64, -5.56, 19.18], [-0.01, 13.3, 20.8], [-1.89, 5.55, 22.43], [-0.05, 2.23, 22.43], [-9.63, -1.18, 22.43], [-7.7, 8.85, 22.09], [-3.84, 6.66, 6.75], [-1.94, 10.0, 6.6], [-0.0, 6.65, 6.59], [-9.6, 3.34, 6.6], [-11.54, 2.22, 8.13], [-9.63, 1.12, 9.74], [-11.54, 4.42, 9.74], [-1.91, 7.78, 9.74], [-3.84, -2.22, 9.78], [0.0, 8.88, 12.91], [-5.77, -1.11, 12.92], [-3.85, 8.89, 12.92], [-1.93, 12.21, 12.92], [-3.85, -2.22, 14.48], [-1.93, 9.99, 16.05], [-3.85, -0.0, 16.05], [-5.77, -3.33, 16.05], [-3.85, 6.66, 16.06], [-3.85, 11.09, 19.16], [-9.63, 1.08, 19.17], [-0.02, 11.09, 19.17], [-1.95, 7.74, 19.19], [-3.86, 6.64, 20.8], [-5.78, -1.18, 22.43], [-3.82, 8.89, 22.43], [-1.98, -1.11, 22.43], [-11.53, 2.21, 22.09], [-1.95, 10.23, 36.56], [-11.33, -0.16, 36.56], [-9.87, 3.17, 36.55], [-1.95, 7.74, 36.63], [-7.71, 2.57, 35.01], [-9.31, -1.33, 35.0], [-0.35, 8.67, 35.0], [-0.02, 11.07, 35.21], [-9.64, 1.09, 35.21], [-1.95, 10.34, 33.37], [-11.24, -0.22, 33.37], [-9.96, 3.11, 33.37], [-1.95, 7.74, 33.41], [-7.71, 2.62, 31.77], [-9.27, -1.35, 31.77], [-0.39, 8.64, 31.77], [-0.02, 11.07, 31.77], [-9.64, 1.08, 31.77], [-1.94, 10.35, 30.13], [-11.23, -0.22, 30.13], [-9.97, 3.11, 30.13], [-1.95, 7.74, 30.13], [-7.72, 2.63, 28.47], [-9.25, -1.35, 28.47], [-0.41, 8.64, 28.43], [-0.02, 11.07, 28.57], [-9.65, 1.09, 28.57], [-2.03, 10.31, 26.81], [-11.31, -0.28, 26.81], [-9.88, 3.16, 26.81], [-2.0, 7.71, 26.68], [-7.72, 2.48, 25.12], [-9.36, -1.29, 25.1], [-0.29, 8.7, 25.34], [-0.05, 11.08, 25.64], [-9.65, 1.06, 25.65], [-1.95, 3.57, 36.56], [-11.33, 6.5, 36.56], [-9.87, -3.49, 36.55], [-1.95, 1.08, 36.63], [-7.71, -4.09, 35.01], [-9.31, 5.34, 35.0], [-0.35, 2.0, 35.0], [-0.02, 4.41, 35.21], [-9.64, 7.75, 35.21], [-1.95, 3.68, 33.37], [-11.24, 6.44, 33.37], [-9.96, -3.55, 33.37], [-1.95, 1.08, 33.41], [-7.71, -4.04, 31.77], [-9.27, 5.31, 31.77], [-0.39, 1.98, 31.77], [-0.02, 4.41, 31.77], [-9.64, 7.75, 31.77], [-1.94, 3.68, 30.13], [-11.23, 6.44, 30.13], [-9.97, -3.55, 30.13], [-1.95, 1.08, 30.13], [-7.72, -4.03, 28.43], [-9.25, 5.3, 28.46], [-0.4, 1.97, 28.48], [-0.02, 4.42, 28.59], [-9.63, 7.74, 28.58], [-1.86, 3.66, 26.81], [-11.28, 6.47, 26.83], [-9.98, -3.46, 26.81], [-1.89, 1.05, 26.68], [-7.72, -4.16, 25.34], [-9.4, 5.39, 25.12], [-0.3, 2.03, 25.1], [-0.02, 4.41, 25.45], [-9.65, -5.56, 25.64], [-7.72, 6.9, 36.56], [-5.56, 3.17, 36.56], [-4.1, 6.5, 36.55], [-7.71, 4.41, 36.63], [-1.94, 5.9, 35.01], [-3.54, 2.01, 35.0], [-6.12, 5.34, 35.0], [-5.79, 7.74, 35.21], [-3.87, 4.42, 35.21], [-7.72, 7.01, 33.37], [-5.47, 3.11, 33.37], [-4.19, 6.44, 33.37], [-7.72, 4.41, 33.41], [-1.94, 5.95, 31.77], [-3.5, 1.98, 31.77], [-6.16, 5.31, 31.77], [-5.79, 7.74, 31.77], [-3.87, 4.41, 31.77], [-7.71, 7.02, 30.13], [-5.47, 3.11, 30.13], [-4.2, 6.44, 30.13], [-7.72, 4.41, 30.13], [-1.96, 5.96, 28.48], [-3.49, 1.97, 28.43], [-6.17, 5.3, 28.47], [-5.8, 7.75, 28.57], [-3.88, 4.4, 28.57], [-7.71, 6.91, 26.81], [-5.56, 3.17, 26.81], [-4.15, 6.47, 26.82], [-7.71, 4.41, 26.62], [-1.96, 5.84, 25.1], [-3.6, 2.04, 25.35], [-6.04, 5.38, 25.12], [-5.78, 7.77, 25.64], [-3.85, 4.41, 25.64], [-7.72, 0.24, 36.56], [-5.56, 9.83, 36.56], [-4.1, -0.16, 36.55], [-7.71, -2.25, 36.63], [-1.94, -0.76, 35.01], [-3.54, 8.67, 35.0], [-6.12, -1.33, 35.0], [-5.79, 1.08, 35.21], [-3.87, 11.08, 35.21], [-7.72, 0.35, 33.37], [-5.47, 9.77, 33.37], [-4.19, -0.22, 33.37], [-7.72, -2.25, 33.41], [-1.94, -0.71, 31.77], [-3.5, 8.64, 31.77], [-6.16, -1.35, 31.77], [-5.79, 1.08, 31.77], [-3.87, 11.08, 31.77], [-7.71, 0.35, 30.13], [-5.47, 9.77, 30.13], [-4.2, -0.22, 30.13], [-7.72, -2.25, 30.13], [-1.94, -0.7, 28.48], [-3.49, 8.63, 28.47], [-6.18, -1.35, 28.48], [-5.79, 1.09, 28.57], [-3.87, 11.07, 28.59], [-7.71, 0.3, 26.83], [-5.45, 9.87, 26.81], [-4.13, -0.28, 26.82], [-7.71, -2.19, 26.68], [-1.94, -0.82, 25.1], [-3.6, 8.69, 25.1], [-6.07, -1.29, 25.1], [-5.78, 1.06, 25.64], [-3.87, 11.07, 25.45]], "largest_force_eV_per_A": 0.01}, "notes_on_the_results": {"warnings": ["The Fermi level has reached r²SCAN's own conduction band, whose carriers hold it back, so the barriers are less sure. The edges are read just behind the relaxed atoms."]}, "run_times": ["structure search with the learned potential PET-MAD and D3 (225 atoms): 402 s on 16 vCPUs (AMD EPYC).", "r²SCAN+rVV10 potentials and edges of a bulk crystal in our DFT code (9 atoms): 5 s on 16 vCPUs (AMD EPYC).", "HSE06 band edges of a bulk crystal in our DFT code (9 atoms): 14 s on 16 vCPUs (AMD EPYC).", "r²SCAN+rVV10 relaxation of a slab in our DFT code, 5 runs (81 to 225 atoms): 68 to 1,446 s each on 16 vCPUs (AMD EPYC, Intel Xeon).", "r²SCAN+rVV10 single point of a slab in our DFT code, 2 runs (225 atoms): 777 to 1,037 s each on 60 vCPUs (AMD EPYC, Intel Xeon).", "r²SCAN+rVV10 single point of a slab in our DFT code, 3 runs (81 to 144 atoms): 151 to 386 s each on 16 vCPUs (AMD EPYC, Intel Xeon)."]}